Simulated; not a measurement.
{"formula": "Na8VP4", "space_group": "Fd-3m", "property": "band gap", "method": {"name": "HSE06, without phonons or spin–orbit coupling", "program": "dft", "known_error": "In our tests HSE06 and r²SCAN disagreed on which magnets are half-metals, as on Co₂MnSi and Co₂FeSi, and we have no test of one spin's gap against measurement."}, "notes": ["The run keeps the crystal's symmetry, so it could miss a gap that needs orbitals or charges to order.", "HSE06 exaggerates a metal's splitting of the spins, and can make a half-metal of one that really has no such gap, or no moments.", "The remaining notes are on the crystal's structure and ground state.", "r²SCAN can give a metal moments that are too large, or that the real one lacks, and can choose the wrong order."], "caution": "The crystal's structure or ground state is in some doubt; see the notes after the results.", "values": {"band_gap_eV": 0.0, "gap_of_one_spin_eV": 2.25}, "structure": {"origin_choice": 2, "cell": {"a": 13.319}, "sites": [["Na", "16c", 0, 0, 0], ["Na", "48f", 0.4044, 0.125, 0.125], ["V", "8a", 0.125, 0.125, 0.125], ["P", "32e", 0.2273, 0.2273, 0.2273]], "relaxed_in": "r²SCAN", "starting_structure": "a guess, made by putting other elements into another crystal's structure, and relaxing or resizing it with learned potentials"}, "ground_state": {"method": "r²SCAN", "program": "dft", "energy_above_hull_meV_per_atom": 0, "band_gap_eV": 0.0, "magnetic_order": "ferromagnetic"}, "notes_on_the_results": {"notes": ["The bands touch, cross or nearly do, so any gap is under 0.05 eV.", "The band edges aren't followed once the gap has closed, so how far the bands overlap or have crossed is unknown.", "It is a half-metal in HSE06: the minority spin has a gap of 2.25 eV, with the Fermi level about 1.0 eV above the gap's lower edge.", "In r²SCAN it is a half-metal too.", "The remaining notes are on the crystal's structure and ground state.", "The ground state's bands, in r²SCAN, touch or overlap only slightly, and that functional can close a real gap."]}, "run_times": {"this_property": ["HSE06 single point with band energies (26 atoms, 3×3×3 k-mesh, bands at 7 k-points, spin-polarised): 4.8 min on 32 vCPUs (Intel Xeon).", "HSE06 single point (26 atoms, 3×3×3 k-mesh, spin-polarised): 2.6 min on 16 vCPUs (Intel Xeon).", "Together these used 3.3 vCPU-hours."]}}